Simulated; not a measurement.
{"formula": "Sc10Ga3Ge3", "space_group": "P-62m", "property": "magnetic ground state among collinear orders", "method": {"name": "r²SCAN", "program": "dft", "known_error": "On metals with no moment on V to Ni or in an f shell in our tests, it told rightly whether a magnet has a net moment or is an antiferromagnet in 4 of 7, gave moments to 7 of 18 that have no magnetic order, and made weak magnets' moments several times too large. Its competing phases and elements may have used any of our builds. Put on one zero, their energies agreed within 0.13 meV per atom in nine of ten, but about one magnetic run in fifty ended in another state."}, "notes": ["The moments are spins alone, and a site's is that within a sphere whose radius is about 0.4 of its atom's shortest bond.", "A label such as Sc1 counts that element's sites, in the structure's order.", "The polarisation is averaged over about 0.1 eV."], "caution": "Some of these results are doubtful; see the notes after them.", "values": {"magnetic_order": "ferromagnetic", "kind_of_order_is_decided_in_this_method": false, "net_moment_μB_per_formula_unit": 0.47, "magnetisation_T": 0.017, "site_moments_μB": {"Sc1": -0.04, "Sc2": 0.09}, "spin_polarisation_at_fermi_level_percent": 3, "list_of_orders": [{"order": "parallel spins", "energy_meV_per_magnetic_atom": 0}, {"order": "no moments", "energy_meV_per_magnetic_atom": 3.2}]}, "structure": {"cell": {"a": 7.966, "c": 5.992}, "sites": [["Sc", "3f", 0.2419, 0, 0], ["Sc", "3g", 0.7582, 0, 0.5], ["Sc", "4h", "1/3", "2/3", 0.2465], ["Ga", "3f", 0.6034, 0, 0], ["Ge", "3g", 0.3956, 0, 0.5]], "relaxed_in": "r²SCAN", "starting_structure": "a guess, made by putting other elements into another crystal's structure, and relaxing or resizing it with learned potentials"}, "ground_state": {"method": "r²SCAN", "program": "dft", "energy_above_hull_meV_per_atom": 0}, "notes_on_the_results": {"notes": ["By their coarse meshes of k-points, the list's energies can be several meV off.", "The magnetic order is undecided, since the lowest states are too close to rank with confidence. One of them has no moments, and the values are for another. DFT often gives a metal weak moments that the real one lacks, so this one's may not be real.", "No state is clearly lower than this one, of those found from seven collinear starts. The list's distances and energies, per magnetic atom, are from rougher runs with fewer k-points, on the structure relaxed from parallel spins. With the full k-points, and relaxed only where that promised a gain, the best other state lies 3.5 meV per magnetic atom higher. One rougher run, whose opposed spins are slight within the atomic spheres, ended 0.1 meV per magnetic atom below parallel spins, and isn't counted among the other states. The atoms that count as magnetic here are 3/10 of the Sc."]}}